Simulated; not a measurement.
{"material": "I-42d ZnSiAs₂(100) on I4mm BaSrTi₂O₆(110) [perovskite (100)]", "family": "junctions of semiconductors and insulators", "design": {"substrate": "BaSrTi2O6", "film": "ZnSiAs2", "fit": 1}, "method": "One abrupt interface between two stoichiometric slabs in vacuum, at 0 K, with the film strained to the substrate. Indices are on the axes of each space group's standard setting. Each crystal was relaxed beforehand in r²SCAN+rVV10 in VASP. The learned potential PET-MAD ranked its faces and endings, and with D3 chose the arrangement, and but for magnetic metals and some other magnets set the film's thinning and inner displacements and each slab's far face, which DFT holds as they are. r²SCAN+rVV10 in our DFT code (PAW, 480 eV, dipole correction) relaxed up to 6 Å on each side of the interface, and the same atoms of each slab alone, for up to three pairs of endings. The values are those of the pair with the highest work of separation less the cost of its two cuts, which is the potential's less what the bare slabs gain in DFT. Band edges are those of the unstrained bulk crystals in HSE06, plus any spin–orbit shift from r²SCAN in VASP, lined up by the atoms' potentials in each slab's middle, and followed to the interface along any field there.", "check_against_measurements": {"summary": "The valence offsets were compared with published measurements on 103 pairs, whatever face was measured, and the conduction offsets on 40, many of them derived from measured gaps. They were 0.91 and 0.93 eV off (root mean square). Half of the valence offsets were within 0.38 eV, but 19 missed by over 1 eV, and the worst by 3.9 eV. Sorted afterwards, those with a face that is said to be made neutral by a partly filled plane, or with a warning of a field, did no better than predicting no change, and those with a gap of over 6 eV were about 1.2 eV off. The work and the dipole are unchecked. About a fifth of the library was added after this comparison: most of its magnets, ordered alloys and semimetals, every crystal of over 24 atoms, and those with Pr, Nd or a noble gas.", "properties": {"valence offset": {"bar": "missed, with a mean error in a change of 0.92 eV, against a bar of 0.35 and 1.76 for predicting no change", "least_change_taken_as_resolved": "0.95 eV"}, "conduction offset": {"bar": "missed, with a mean error in a change of 0.70 eV, against a bar of 0.35 and 1.42 for predicting no change", "least_change_taken_as_resolved": "0.95 eV"}}}, "warnings": ["BaSrTi₂O₆ is a small ordered cell, which stands for a crystal whose mixed atoms are usually disordered. Its gap and band edges may differ from a random one's by a few tenths of an eV.", "Nothing tests how far the two crystals would react in time, or whether this interface could be grown. Other faces, endings or oxygen contents can give very different values."], "caution": "Some of these results are doubtful; see the notes after them.", "substrate": {"formula": "BaSrTi2O6", "space_group": "I4mm", "lattice_lengths_A": [5.577, 5.577, 7.928], "face": "(110)", "cells_in_the_ending": 1, "outer_planes_before_relaxing": "Ti₂O₄, BaSrO₂ at 2.0 Å", "on_the_relaxed_bare_face": "each element's outermost atom lies at a depth of 0.0 Å for O, 0.1 Å for Ti, 1.8 Å for Sr and 1.9 Å for Ba", "hse06_gap_eV": 3.31, "r2scan_rvv10_gap_without_spin_orbit_coupling_eV": 2.23, "spin_orbit_coupling_included": true, "bare_ionisation_energy_eV": 7.32, "bare_electron_affinity_eV": 4.01}, "film": {"formula": "ZnSiAs2", "space_group": "I-42d", "lattice_lengths_A": [5.592, 5.592, 10.902], "face": "(100)", "cells_in_the_ending": 1, "outer_planes_before_relaxing": "As₂, Zn₂Si₂ at 1.4 Å, As₄ at 2.8 Å (the cut goes through a plane of As₄, and leaves it partly filled, with As₂)", "on_the_relaxed_bare_face": "each element's outermost atom lies at a depth of 0.0 Å for As, 1.5 Å for Si and 1.6 Å for Zn", "note": "The lattice lengths are the unstrained crystal's, and the bare levels the strained film's.", "hse06_gap_eV": 1.69, "r2scan_rvv10_gap_without_spin_orbit_coupling_eV": 1.37, "spin_orbit_coupling_included": true, "bare_ionisation_energy_eV": 5.3, "bare_electron_affinity_eV": 3.61}, "fit": "1 cell of ZnSiAs₂(100) on 2 of BaSrTi₂O₆(110), with [010] along [1-11], in 62.5 Å² and 164 atoms; the film is strained by +2.6% and +0.0% in the plane and −1.1% along its normal", "values": {"valence_offset_eV": 1.09, "conduction_offset_eV": -0.52, "work_of_separation_J_per_m2": 0.39, "shortest_distance_across_A": 2.74, "interface_dipole_eV": -0.92, "alignment": "straddling (type I), with the lower conduction edge in ZnSiAs₂ and the higher valence edge in ZnSiAs₂"}, "standard_errors": {"valence_offset_eV": 0.32, "conduction_offset_eV": 0.32, "interface_dipole_eV": 1.9, "shortest_distance_across_A": 0.45}, "definitions": {"valence_offset_eV": "The film's valence edge less the substrate's.", "conduction_offset_eV": "The film's conduction edge less the substrate's.", "work_of_separation_J_per_m2": "The energy to part the interface into two relaxed slabs, with the film still strained.", "shortest_distance_across_A": "The shortest distance between an atom of the substrate and one of the film.", "interface_dipole_eV": "How far joining raises the film's levels against the substrate's, from where a common vacuum level puts them.", "standard_errors": "Rough allowances for tied endings, a field in a slab, charge in r²SCAN's bands or a semimetal's gap on the k-mesh. They aren't statistical, and leave out the method's own error."}, "search": ["the learned potential PET-MAD, with D3's dispersion, relaxed 32 placings of 2 pairs of endings, and has a work of separation of 0.44 J/m² for this one", "BaSrTi₂O₆ ends, before relaxing and in one cell of its face, in Ti₂O₄, BaSrO₂ at 2.0 Å", "ZnSiAs₂ ends, before relaxing and in one cell of its face, in As₂, Zn₂Si₂ at 1.4 Å, As₄ at 2.8 Å (the cut goes through a plane of As₄, and leaves it partly filled, with As₂)", "BaSrTi₂O₆'s indices are on its ordered cell's axes, and its (110) is the (100) face of its parent perovskite"], "other_endings": ["in the same DFT with BaSrTi₂O₆ ending in BaSrO₂, Ti₂O₄ at 2.0 Å, which ranks 0.01 J/m² behind: valence offset +1.74 eV, conduction offset +0.12 eV, dipole +2.87 eV and work of separation 0.38 J/m², with a bare ionisation energy of 4.17 eV for BaSrTi₂O₆ and As–O nearest across (its joined cell's furthest atom, of Zn, moved 1.26 Å; less sure, for a rearranged joined cell and a rearranged bare slab)", "another pair of endings ties with the first, in this ranking or in the potential's alone, so its values could have come first"], "bonding": "shortest distance across 2.74 Å (As–Ti, the film's atom first); contacts within 1.17 times their covalent radii and 0.7 Å of both atoms' shortest: As–Ti 3.2 per nm² at 2.74–2.85 Å", "structure": {"cell_A": [[5.592, 0.0, 0.0], [-0.058, 11.183, 0.0], [0.0, 0.0, 56.0]], "symbols": "Ba Sr O O O Ti Ti O O O Ba Sr O O O Ti Ti O O O Ba Sr O O O Ti Ti O O O Ba Sr O O O Ti Ti O O O Ba Sr O O O Ti Ti O O O Ba Sr O O O Ti Ti O O O Ba Sr O O O Ti Ti O O O Ba Sr O O O Ti Ti O O O Ba Sr O O O Ti Ti O O O Ba Sr O O O Ti Ti O O O As As Zn Zn Si Si As As As As Zn Zn Si Si As As As As Zn Zn Si Si As As As As Zn Zn Si Si As As As As Zn Zn Si Si As As As As Zn Zn Si Si As As As As Zn Zn Si Si As As As As Zn Zn Si Si As As", "substrate_atoms": 100, "positions_from_the_learned_potential_A": [[2.77, 2.82, 6.84], [0.0, 0.01, 7.12], [2.72, 0.03, 6.85], [5.54, 2.87, 6.85], [1.34, 4.23, 8.79], [2.76, 5.6, 8.74], [-0.01, 2.8, 8.74], [4.12, 4.24, 8.77], [1.35, 1.45, 8.77], [4.15, 1.43, 8.75], [5.57, 0.02, 10.8], [2.78, 2.81, 10.8], [5.51, 2.84, 10.77], [2.75, 0.06, 10.77], [4.13, 1.45, 12.72], [-0.01, 2.79, 12.73], [2.77, 5.59, 12.73], [1.33, 1.46, 12.73], [4.11, 4.25, 12.73], [1.32, 4.25, 12.73], [2.76, 2.82, 14.7], [5.58, 0.01, 14.7], [2.74, 0.05, 14.7], [5.53, 2.85, 14.7], [1.32, 4.25, 16.67], [2.77, 5.59, 16.67], [-0.01, 2.79, 16.67], [4.11, 4.25, 16.67], [1.33, 1.46, 16.67], [4.13, 1.45, 16.68], [5.57, 0.02, 18.65], [2.77, 2.8, 18.65], [5.52, 2.84, 18.65], [2.75, 0.06, 18.65], [4.14, 1.48, 20.61], [5.56, 2.75, 20.58], [2.75, 5.54, 20.63], [1.33, 1.48, 20.6], [4.11, 4.26, 20.62], [1.33, 4.25, 20.61], [2.74, 2.8, 22.64], [5.5, 11.15, 22.71], [2.72, 0.07, 22.59], [5.54, 2.85, 22.6], [1.34, 4.32, 24.6], [2.74, 5.5, 24.49], [5.53, 2.71, 24.45], [4.13, 4.31, 24.55], [1.3, 1.51, 24.61], [4.16, 1.49, 24.59], [2.74, 8.41, 6.84], [-0.03, 5.6, 7.12], [2.69, 5.63, 6.85], [5.51, 8.46, 6.85], [1.31, 9.82, 8.79], [2.79, 0.01, 8.74], [-0.04, 8.4, 8.74], [4.09, 9.83, 8.77], [1.32, 7.04, 8.77], [4.12, 7.03, 8.75], [5.54, 5.61, 10.8], [2.75, 8.4, 10.8], [5.48, 8.43, 10.77], [2.72, 5.65, 10.77], [4.1, 7.04, 12.72], [-0.04, 8.39, 12.73], [2.74, 11.18, 12.73], [1.3, 7.05, 12.73], [4.08, 9.84, 12.73], [1.29, 9.84, 12.73], [2.73, 8.41, 14.7], [5.56, 5.6, 14.7], [2.71, 5.64, 14.7], [5.5, 8.44, 14.7], [1.29, 9.84, 16.67], [2.74, 11.18, 16.67], [-0.04, 8.39, 16.67], [4.08, 9.84, 16.67], [1.3, 7.05, 16.67], [4.1, 7.04, 16.68], [5.54, 5.62, 18.65], [2.75, 8.39, 18.65], [5.49, 8.44, 18.65], [2.72, 5.65, 18.65], [4.12, 7.06, 20.62], [5.54, 8.34, 20.62], [2.72, 11.13, 20.59], [1.31, 7.07, 20.6], [4.08, 9.87, 20.61], [1.32, 9.86, 20.58], [2.74, 8.39, 22.62], [5.54, 5.57, 22.71], [2.69, 5.61, 22.57], [5.54, 8.54, 22.54], [1.3, 9.91, 24.58], [2.7, 11.11, 24.44], [-0.04, 8.3, 24.47], [4.07, 9.92, 24.52], [1.31, 7.09, 24.5], [4.19, 7.07, 24.38], [0.15, 2.39, 49.16], [2.01, 0.6, 49.02], [4.69, 8.35, 47.4], [0.87, 4.06, 47.54], [3.97, 1.6, 47.69], [0.79, 10.16, 47.55], [5.29, 0.43, 46.12], [2.48, 8.89, 46.4], [2.8, 3.24, 46.39], [5.41, 6.05, 46.42], [1.28, 1.89, 44.95], [3.9, 10.14, 44.85], [1.25, 7.39, 45.01], [4.04, 4.67, 44.98], [2.61, 6.01, 43.64], [5.35, 3.22, 43.57], [5.46, 8.8, 43.57], [2.64, 0.42, 43.51], [4.0, 7.41, 42.19], [1.22, 4.61, 42.19], [4.03, 1.82, 42.19], [1.19, 10.21, 42.19], [5.43, 0.42, 40.87], [2.52, 8.81, 40.81], [2.69, 3.21, 40.81], [5.4, 6.01, 40.74], [1.23, 1.82, 39.42], [3.98, 10.2, 39.42], [1.2, 7.41, 39.42], [4.01, 4.61, 39.42], [2.61, 6.01, 38.11], [5.35, 3.22, 38.05], [5.46, 8.8, 38.04], [2.64, 0.42, 37.98], [4.0, 7.41, 36.66], [1.22, 4.61, 36.66], [4.03, 1.82, 36.66], [1.19, 10.21, 36.66], [5.43, 0.42, 35.35], [2.52, 8.81, 35.28], [2.69, 3.21, 35.28], [5.4, 6.01, 35.22], [1.23, 1.82, 33.9], [3.98, 10.2, 33.9], [1.2, 7.41, 33.9], [4.01, 4.61, 33.9], [2.65, 6.03, 32.6], [5.3, 3.14, 32.51], [5.45, 8.86, 32.52], [2.62, 0.42, 32.45], [3.98, 7.48, 31.14], [1.3, 4.53, 31.3], [3.95, 1.78, 31.05], [1.14, 10.28, 31.11], [5.43, 0.5, 29.66], [2.4, 8.84, 29.74], [2.72, 3.3, 29.7], [5.54, 5.98, 29.99], [0.58, 2.74, 28.59], [4.29, 9.75, 28.63], [1.27, 7.18, 28.45], [4.43, 4.51, 28.53], [3.25, 6.21, 27.18], [5.07, 8.04, 27.12]], "relaxed_positions_A": [[2.77, 2.82, 6.84], [0.0, 0.01, 7.12], [2.72, 0.03, 6.85], [5.54, 2.87, 6.85], [1.34, 4.23, 8.79], [2.76, 5.6, 8.74], [-0.01, 2.8, 8.74], [4.12, 4.24, 8.77], [1.35, 1.45, 8.77], [4.15, 1.43, 8.75], [5.57, 0.02, 10.8], [2.78, 2.81, 10.8], [5.51, 2.84, 10.77], [2.75, 0.06, 10.77], [4.13, 1.45, 12.72], [-0.01, 2.79, 12.73], [2.77, 5.59, 12.73], [1.33, 1.46, 12.73], [4.11, 4.25, 12.73], [1.32, 4.25, 12.73], [2.76, 2.82, 14.7], [5.58, 0.01, 14.7], [2.74, 0.05, 14.7], [5.53, 2.85, 14.7], [1.32, 4.25, 16.67], [2.77, 5.59, 16.67], [-0.01, 2.79, 16.67], [4.11, 4.25, 16.67], [1.33, 1.46, 16.67], [4.13, 1.45, 16.68], [5.57, 0.02, 18.65], [2.77, 2.8, 18.65], [5.52, 2.84, 18.65], [2.75, 0.06, 18.65], [4.14, 1.48, 20.61], [5.56, 2.75, 20.58], [2.74, 5.54, 20.61], [1.34, 1.49, 20.6], [4.12, 4.27, 20.62], [1.34, 4.26, 20.61], [2.74, 2.8, 22.65], [5.5, 11.16, 22.73], [2.72, 0.07, 22.6], [5.54, 2.86, 22.61], [1.33, 4.32, 24.61], [2.73, 5.5, 24.48], [5.53, 2.72, 24.46], [4.13, 4.31, 24.57], [1.31, 1.51, 24.61], [4.16, 1.5, 24.6], [2.74, 8.41, 6.84], [-0.03, 5.6, 7.12], [2.69, 5.63, 6.85], [5.51, 8.46, 6.85], [1.31, 9.82, 8.79], [2.79, 0.01, 8.74], [-0.04, 8.4, 8.74], [4.09, 9.83, 8.77], [1.32, 7.04, 8.77], [4.12, 7.03, 8.75], [5.54, 5.61, 10.8], [2.75, 8.4, 10.8], [5.48, 8.43, 10.77], [2.72, 5.65, 10.77], [4.1, 7.04, 12.72], [-0.04, 8.39, 12.73], [2.74, 11.18, 12.73], [1.3, 7.05, 12.73], [4.08, 9.84, 12.73], [1.29, 9.84, 12.73], [2.73, 8.41, 14.7], [5.56, 5.6, 14.7], [2.71, 5.64, 14.7], [5.5, 8.44, 14.7], [1.29, 9.84, 16.67], [2.74, 11.18, 16.67], [-0.04, 8.39, 16.67], [4.08, 9.84, 16.67], [1.3, 7.05, 16.67], [4.1, 7.04, 16.68], [5.54, 5.62, 18.65], [2.75, 8.39, 18.65], [5.49, 8.44, 18.65], [2.72, 5.65, 18.65], [4.12, 7.06, 20.62], [5.54, 8.34, 20.61], [2.72, 11.13, 20.58], [1.32, 7.07, 20.6], [4.08, 9.87, 20.61], [1.33, 9.86, 20.59], [2.73, 8.4, 22.63], [5.53, 5.56, 22.71], [2.69, 5.61, 22.58], [5.54, 8.54, 22.55], [1.3, 9.92, 24.59], [2.7, 11.12, 24.45], [-0.04, 8.3, 24.45], [4.07, 9.93, 24.54], [1.31, 7.09, 24.5], [4.18, 7.06, 24.38], [0.16, 2.41, 49.16], [2.02, 0.62, 49.02], [4.7, 8.37, 47.4], [0.88, 4.08, 47.54], [3.98, 1.62, 47.69], [0.81, 10.18, 47.55], [5.3, 0.45, 46.11], [2.49, 8.91, 46.39], [2.82, 3.26, 46.38], [5.42, 6.07, 46.42], [1.3, 1.91, 44.95], [3.91, 10.16, 44.84], [1.26, 7.41, 45.01], [4.05, 4.69, 44.97], [2.62, 6.03, 43.63], [5.36, 3.24, 43.57], [5.47, 8.82, 43.57], [2.65, 0.44, 43.51], [4.01, 7.43, 42.19], [1.23, 4.63, 42.19], [4.04, 1.84, 42.19], [1.2, 10.23, 42.19], [5.44, 0.44, 40.87], [2.54, 8.83, 40.81], [2.71, 3.23, 40.81], [5.42, 6.03, 40.74], [1.24, 1.84, 39.42], [4.0, 10.22, 39.42], [1.22, 7.43, 39.42], [4.02, 4.63, 39.42], [2.62, 6.03, 38.11], [5.36, 3.24, 38.04], [5.47, 8.82, 38.04], [2.65, 0.44, 37.98], [4.01, 7.43, 36.66], [1.23, 4.63, 36.66], [4.04, 1.84, 36.66], [1.2, 10.23, 36.66], [5.44, 0.44, 35.34], [2.54, 8.83, 35.28], [2.71, 3.23, 35.28], [5.42, 6.03, 35.21], [1.24, 1.84, 33.89], [4.0, 10.22, 33.89], [1.22, 7.43, 33.89], [4.02, 4.63, 33.89], [2.66, 6.05, 32.6], [5.3, 3.15, 32.51], [5.46, 8.87, 32.51], [2.63, 0.43, 32.44], [4.0, 7.48, 31.12], [1.34, 4.5, 31.29], [3.96, 1.78, 31.05], [1.16, 10.3, 31.1], [5.45, 0.52, 29.65], [2.43, 8.85, 29.74], [2.73, 3.28, 29.67], [5.56, 5.96, 30.0], [0.58, 2.76, 28.55], [4.32, 9.77, 28.61], [1.28, 7.19, 28.48], [4.42, 4.53, 28.53], [3.26, 6.24, 27.18], [5.08, 8.03, 27.13]], "largest_force_eV_per_A": 0.063}, "notes_on_the_results": {"known_limit": "Our DFT code often warns that a k-mesh, which is shifted off Γ, lacks the crystal's symmetry. For 107 bulk crystals with that warning, the HSE06 gaps were within 0.1 eV of VASP's. Its effect on the slabs is untested. ", "warnings": ["ZnSiAs₂'s bare levels, and so the dipole, are those of its partly filled plane, and may be far from a real surface's. So may the line-up, where the crystals hardly bond.", "Alone, the slab of ZnSiAs₂ has rearranged, moving an atom of Zn by 1.2 Å, much as in the joined cell. Its bare levels are that slab's, and the work is measured against it."]}, "run_times": ["structure search with the learned potential PET-MAD and D3 (164 atoms): 486 s on 16 vCPUs (AMD EPYC).", "r²SCAN+rVV10 potentials and edges of a bulk crystal in our DFT code, 2 runs (8 to 10 atoms): 8 to 10 s each on 16 vCPUs (AMD EPYC).", "HSE06 band edges of a bulk crystal in our DFT code, 2 runs (8 to 10 atoms): 11 to 18 s each on 16 vCPUs (AMD EPYC, Intel Xeon).", "r²SCAN+rVV10 relaxation of a slab in our DFT code, 5 runs (64 to 164 atoms): 82 to 1,416 s each on 16 vCPUs (Intel Xeon).", "r²SCAN+rVV10 single point of a slab in our DFT code, 5 runs (64 to 164 atoms): 62 to 392 s each on 16 vCPUs (Intel Xeon)."]}